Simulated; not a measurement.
{"property": "binding of a point defect to a dislocation", "host": "W", "host_structure": "bcc", "dislocation": "1/2⟨111⟩ 71° mixed dislocation", "burgers_vector": "1/2⟨111⟩, 2.73 Å long", "line": "⟨111⟩", "glide_plane": "{110}", "defect": "interstitial W", "series": ["Interstitials at the 1/2⟨111⟩ 71° mixed dislocation in W, by defect", "Interstitial W at the dislocations of W, by dislocation", "Interstitial W at the 1/2⟨111⟩ 71° mixed dislocation in bcc elements, by host"], "definition": "The defect's energy in the perfect crystal less that at its best place found at the core, each over the same cell without it, so that a positive value means attraction. The defect is defined by the atoms added and removed, and may take any shape.", "cell": "A periodic cell of 609 atoms, 8.2 Å long along the line, has two straight dislocations of opposite sign. Each lies 22 Å from the nearest other, and the cell was strained to cancel its mean normal stresses across the line, which leaves shear stresses of up to 0.9 GPa. One dislocation takes the defect.", "method": "Plane-wave PAW DFT in our DFT code, at 0 K, with no vibrations or spin–orbit coupling. Every run has a cutoff of 330 eV (the middle of its fade, and below the program's default for many elements), with our DFT code's larger frozen core for W, and Gaussian smearing of 0.25 eV. PBEsol relaxed the structures, at its own lattice. The values in r²SCAN and RPBE are single points on those, scaled to each one's own volume. Each supercell's energy follows our DFT code's search for lower electronic states, magnetic ones included. The reference is a perfect supercell of 216 atoms with the same length along the line. Forces are under 0.02 eV/Å, with the atoms over 11 Å across the line from the defect held, on a 1×1×2 k-mesh that is shifted by a quarter step. Half-shifted meshes of 2×2×8 and 3×3×8 in the two cells, run from the same moments with no new search, change PBEsol's binding by -0.09 eV, which is added to each method's value. They also decide between places within 0.08 eV.", "search": "At the core the learned potential PET-MAD made 96 relaxations, from unlike hollows and other places and from random leaps. DFT relaxed 2 structures: the lowest of those. The perfect crystal was searched likewise, with 2 in DFT.", "known_errors": "This kind of calculation narrowly missed its check against measurements. r²SCAN gave 9 of 13 bindings within a factor of 1.5 (median error 18%), while H in Al, N in Fe, O in Ta and Ag in Al were 36 to 70% too weak. Differences between like cases had 13 of 16 signs right, but a median error of 53%, where 50% was allowed. That covers only the hosts Al, Fe, Ni, Cu, Ag, Ta and W. In a test with embedded-atom potentials, this cell bound a vacancy 9% more strongly in W and 9% more strongly in Fe than a cell over twice as wide. In 5 DFT repeats, a line at least half as long again changed the binding by 0.015 eV (3%) on average. In 11 random cases, a search twice as wide and from another seed changed none by over 0.03 eV (3%). On nine bindings in Al, Cu, Mo and W, eight of them in smaller cells, r²SCAN in VASP differed by 0.012 eV (2%) on average, and by at most 0.035 eV (9%). On 27 in Al, Nb and Ta it differed by 0.029 eV (4%) on average, and most for Fe, whose moments differed too: by 0.12 eV (14%) in Ta, and by 0.23 eV in Nb, where our DFT code found no binding. In 58 tests of r²SCAN, PBEsol and RPBE on small cells, these settings gave forces within 0.5% of those at 600 eV with the default cores.", "doubts": ["Some of these results are doubtful; see the notes after them."], "binding_energy_eV": {"PBEsol": 9.46, "r²SCAN": 9.75, "RPBE": 9.12}, "agreement": "All find attraction. They span 0.63 eV, or 7% of their mean size.", "by_place": {"about": "PBEsol's binding at each unlike place that it relaxed, on the relaxations' mesh, plus the finer meshes' change of the best place's binding. So the other rows can be 0.1 eV off.", "columns": ["x from the core's middle (Å)", "y", "the clean site's volume (% over the crystal's)", "nearest atoms", "binding (eV)"], "rows": [[0.0, 1.8, 9.0, "a central W with 8 W at 2.42–2.79 Å", 9.46], [-0.1, 1.8, 9.0, "a central W with 8 W at 2.43–2.85 Å", 9.46]]}, "structures_in_PBEsol": {"about": "Of the main states. Atoms are given in Å from the middle of the defect, with z along the line, and at the core y normal to {110}. The crystal's nearest neighbours are 2.73 Å apart. An interstitial's clean site is the six nearest atoms of the clean cell.", "clean_core": {"atoms_unlike_the_crystal's_by_common_neighbour_analysis_in_2.73_ang_of_line": {"other": 4}}, "at_the_core": {"ang_from_the_core's_middle": 1.8, "side": "away from the extra half-plane (stretched)", "clean_site's_Voronoi_volume_percent_over_the_crystal's": 9.0, "nearest_atoms": "a central W with 8 W at 2.42–2.79 Å", "host_atoms_that_moved_over_0.3_bonds": 1, "moment_added_to_the_cell_muB": 0.0, "atoms": ["W 0.00 0.00 0.00", "W -2.29 0.01 -0.79", "W 2.30 0.03 0.81", "W 0.01 2.29 -1.40", "W 0.04 2.28 1.42", "W 1.22 -2.25 -0.93", "W -1.20 -2.26 0.95", "W -1.81 0.15 2.10", "W 1.85 0.15 -2.08", "W -1.16 -2.21 -1.78", "W 1.18 -2.20 1.80", "W -2.87 2.37 0.34", "W 2.91 2.39 -0.32", "W -1.66 0.16 -3.42", "W 1.72 0.16 3.44"]}, "in_the_perfect_crystal": {"nearest_atoms": "8 W at 1.12–2.94 Å from the defect's middle", "host_atoms_that_moved_over_0.3_bonds": 1, "moment_added_to_the_cell_muB": 0.0, "atoms": ["W -0.74 -0.80 0.24", "W 0.75 0.82 -0.24", "W 0.01 0.01 2.73", "W 1.30 -2.23 -0.90", "W 0.00 0.00 -2.74", "W -1.29 2.24 0.90", "W -2.75 0.09 -1.02", "W 2.76 -0.07 1.01", "W 1.29 -2.25 1.84", "W -1.28 2.27 -1.85", "W -1.33 -2.29 -1.84", "W -2.65 0.01 1.85", "W 1.34 2.30 1.83", "W 2.66 0.00 -1.86", "W -1.47 -2.76 1.17", "W 1.49 2.78 -1.17"]}}, "notes_on_the_results": {"doubts": ["A self-interstitial's strain reaches much farther than those of the solutes on which the cells were tested. A dislocation with an edge component can absorb it as a step of climb, so the value is for one in each cell's length of line."]}, "run_times": ["PBEsol relaxation of the host alone in the dipole's cell, with a search for lower electronic states, in our DFT code (609 atoms): 134 s on one H200.", "a search of a defect's sites and shapes, with the learned potential PET-MAD, 2 runs (216 to 609 atoms): 405 to 573 s each on 16 vCPUs (AMD EPYC, Intel Xeon).", "PBEsol relaxation of the defect in the dipole's cell, with a search for lower electronic states, in our DFT code, 2 runs (610 atoms): 124 to 126 s each on one H100.", "PBEsol single point of the host alone in the dipole's cell, on a finer mesh, in our DFT code (609 atoms): 82 s on one H100.", "PBEsol single point of the defect in the dipole's cell, on a finer mesh, in our DFT code, 2 runs (610 atoms): 87 to 88 s each on one H100.", "r²SCAN single point of the defect in the dipole's cell, with a search for lower electronic states, in our DFT code (610 atoms): 182 s on one H100.", "r²SCAN single point of the host alone in the dipole's cell, with a search for lower electronic states, in our DFT code (609 atoms): 190 s on one H200.", "RPBE single point of the defect in the dipole's cell, with a search for lower electronic states, in our DFT code (610 atoms): 104 s on one H100.", "RPBE single point of the host alone in the dipole's cell, with a search for lower electronic states, in our DFT code (609 atoms): 99 s on one H100.", "PBEsol relaxation of the host alone in the perfect supercell, with a search for lower electronic states, in our DFT code (216 atoms): 1,036 s on 8 vCPUs (AMD EPYC).", "PBEsol relaxation of the defect in the perfect supercell, with a search for lower electronic states, in our DFT code, 2 runs (217 atoms): 3,670 to 4,068 s each on 8 vCPUs (Intel Xeon).", "PBEsol single point of the host alone in the perfect supercell, on a finer mesh, in our DFT code (216 atoms): 25 s on one H200.", "PBEsol single point of the defect in the perfect supercell, on a finer mesh, in our DFT code (217 atoms): 27 s on one H100.", "r²SCAN single point of the defect in the perfect supercell, with a search for lower electronic states, in our DFT code (217 atoms): 28 s on one H100.", "r²SCAN single point of the host alone in the perfect supercell, with a search for lower electronic states, in our DFT code (216 atoms): 1,299 s on 8 vCPUs (AMD EPYC).", "RPBE single point of the defect in the perfect supercell, with a search for lower electronic states, in our DFT code (217 atoms): 19 s on one H100.", "RPBE single point of the host alone in the perfect supercell, with a search for lower electronic states, in our DFT code (216 atoms): 767 s on 8 vCPUs (AMD EPYC)."]}